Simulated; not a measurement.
{"material": "amorphous Ge₃₅Si₂₀S₄₅", "family": "chalcogenide glasses", "design": {"Ge": 35, "As": 0, "Sb": 0, "Si": 20, "Ga": 0, "chalcogens": {"S": 100}}, "nominal_atomic_percent": {"Ge": 35, "Si": 20, "S": 45.0}, "method": "One small cell of this glass, which a learned potential quenched from the melt. r²SCAN-D3 in the DFT code relaxed the atoms without spin, in a cell whose volume the potential had set, and HSE06 was run on the result. A gap lies between a cell's highest filled and lowest empty levels at Γ. The gap without tail states leaves about four orbitals per hundred atoms out of each band. The formation energy is from the elements' crystals, with no correction. The quench is many orders of magnitude faster than any real melt's, and the glass has no hydrogen or pores, so a deposited film may be denser or lighter. This composition may crystallise or unmix when it is really melted. In tests r²SCAN-D3 lowered the potential's resting cells by 20 to 75 meV/atom, so the potential's structures are approximate.", "check_against_measurements": "None of these values has been checked against measurements.", "atoms_in_the_cell": {"Ge": 28, "S": 36, "Si": 16}, "shows_crystalline_order": false, "formation_energy_ev_per_atom": -0.283, "r2scan_gap_ev": 1.016, "r2scan_gap_without_tail_states_ev": 2.11, "hse06_gap_ev": 1.396, "hse06_gap_without_tail_states_ev": 2.527, "relaxation": {"converged": true, "steps": 9, "energy_change_ev": -1.625, "largest_force_left_ev_per_angstrom": 0.058}, "structure_from_the_learned_potential": {"cubic_cell_side_angstrom": 13.078, "positions_angstrom": {"Ge": [[5.533, 1.046, 6.314], [0.501, 5.838, 11.992], [3.424, 3.614, 3.726], [5.66, 3.098, 2.703], [12.698, 2.407, 6.735], [11.879, 0.761, 8.401], [2.195, 1.358, 10.452], [6.036, 3.607, 8.778], [12.517, 8.155, 11.704], [6.535, 12.526, 4.531], [11.53, 2.446, 11.941], [10.097, 7.336, 11.394], [2.714, 5.849, 4.392], [12.131, 4.407, 10.541], [2.462, 3.579, 9.53], [11.693, 3.461, 1.119], [7.663, 2.955, 4.281], [2.849, 5.42, 11.18], [0.519, 4.96, 1.252], [12.907, 0.852, 10.659], [8.89, 6.415, 0.276], [0.337, 4.043, 8.458], [9.246, 1.283, 12.087], [1.683, 0.984, 6.679], [9.579, 3.004, 7.715], [9.537, 4.489, 1.705], [3.826, 4.007, 7.569], [3.486, 2.356, 5.8]], "S": [[4.772, 9.131, 3.64], [1.016, 8.524, 2.506], [6.564, 6.182, 8.617], [3.319, 11.294, 1.345], [1.831, 1.291, 1.127], [11.529, 1.783, 2.652], [8.68, 0.802, 4.052], [3.895, 7.876, 7.189], [12.095, 6.763, 4.329], [1.08, 9.125, 6.028], [6.175, 6.202, 5.045], [5.179, 0.671, 12.602], [3.581, 3.675, 12.932], [4.863, 6.023, 1.837], [4.98, 0.226, 8.405], [11.679, 10.428, 4.427], [7.394, 8.805, 7.01], [8.829, 3.856, 9.887], [9.232, 4.561, 3.938], [12.175, 11.505, 7.773], [4.807, 8.601, 12.95], [6.579, 11.117, 1.395], [0.015, 8.721, 9.533], [12.857, 11.718, 11.258], [9.693, 12.713, 0.652], [0.842, 6.099, 7.542], [2.434, 10.985, 8.902], [1.342, 12.488, 5.062], [8.667, 8.735, 10.256], [5.16, 0.737, 2.987], [7.863, 7.935, 1.651], [8.322, 2.587, 1.023], [6.931, 5.873, 12.292], [9.643, 0.814, 8.469], [7.155, 2.807, 6.726], [10.061, 6.537, 7.947]], "Si": [[10.158, 5.508, 9.842], [4.672, 6.995, 3.713], [0.36, 10.788, 9.462], [4.858, 9.848, 1.602], [0.094, 10.986, 5.862], [2.251, 3.352, 1.63], [2.838, 0.007, 8.603], [9.58, 1.137, 2.093], [5.034, 12.547, 1.255], [5.919, 7.276, 6.882], [12.948, 8.723, 4.313], [3.218, 1.543, 12.575], [6.175, 7.191, 0.648], [2.833, 6.018, 6.772], [8.27, 7.582, 8.529], [0.782, 6.458, 3.105]]}}, "structure_relaxed_by_dft": {"cubic_cell_side_angstrom": 13.078, "positions_angstrom": {"Ge": [[5.594, 1.091, 6.195], [0.554, 5.88, 11.895], [3.366, 3.631, 3.725], [5.543, 3.118, 2.545], [12.651, 2.383, 6.625], [11.962, 0.793, 8.432], [2.33, 1.423, 10.335], [6.009, 3.716, 8.689], [12.662, 8.318, 11.943], [6.661, 12.58, 4.406], [11.468, 2.396, 11.805], [10.252, 7.335, 11.332], [2.612, 5.885, 4.375], [12.2, 4.388, 10.49], [2.565, 3.689, 9.527], [11.761, 3.369, 1.019], [7.526, 3.178, 4.204], [3.04, 5.472, 11.265], [0.518, 4.977, 1.164], [13.036, 0.853, 10.681], [8.876, 6.397, 0.091], [0.411, 3.914, 8.463], [9.11, 1.352, 11.853], [1.708, 1.005, 6.714], [9.632, 2.819, 7.91], [9.621, 4.5, 1.535], [3.876, 4.08, 7.49], [3.49, 2.363, 5.811]], "S": [[4.895, 9.057, 3.615], [0.93, 8.589, 2.487], [6.437, 6.151, 8.771], [3.222, 11.222, 1.387], [1.851, 1.29, 1.024], [11.432, 1.834, 2.654], [8.549, 1.016, 3.959], [3.721, 7.843, 7.324], [12.022, 6.826, 4.288], [1.027, 9.128, 6.033], [6.114, 6.227, 5.245], [5.132, 0.572, 12.623], [3.682, 3.716, 12.95], [5.22, 5.806, 2.07], [5.16, 0.107, 8.227], [11.672, 10.535, 4.472], [7.159, 8.849, 7.305], [8.749, 3.847, 9.914], [9.142, 4.695, 3.761], [12.312, 11.508, 7.886], [4.635, 8.401, 0.017], [6.493, 11.075, 1.352], [0.304, 8.686, 9.693], [12.986, 11.727, 11.31], [9.508, 12.71, 0.594], [0.678, 6.023, 7.544], [2.62, 11.008, 8.911], [1.39, 12.511, 5.09], [8.585, 8.655, 10.422], [4.982, 0.619, 3.106], [7.952, 7.996, 1.425], [8.361, 2.695, 0.876], [6.871, 5.757, 12.265], [9.735, 0.676, 8.794], [7.251, 2.803, 6.724], [9.889, 6.496, 7.945]], "Si": [[10.181, 5.455, 9.848], [4.652, 6.939, 3.804], [0.591, 10.745, 9.567], [4.787, 9.797, 1.598], [0.134, 11.046, 5.903], [2.249, 3.359, 1.579], [3.01, 0.024, 8.533], [9.524, 1.178, 1.949], [4.93, 12.505, 1.32], [5.729, 7.263, 7.066], [12.882, 8.783, 4.308], [3.252, 1.608, 12.503], [6.204, 7.095, 0.662], [2.654, 5.985, 6.763], [8.186, 7.556, 8.679], [0.691, 6.509, 3.04]]}}, "run_times": ["a learned potential's quench at 0.5 K/ps in LAMMPS, 4 melts to a run, 4 runs (400 atoms): 5,236 to 5,360 s each on 4 vCPUs (AMD EPYC).", "a learned potential's quench of 6 small cells in LAMMPS (80 atoms): 155 s on 4 vCPUs (AMD EPYC).", "r²SCAN-D3 relaxation, 6 runs (80 atoms): 80 to 170 s each on 16 vCPUs (AMD EPYC, Intel Xeon).", "r²SCAN-D3 single point, 6 runs (80 atoms): 8 to 28 s each on 16 vCPUs (AMD EPYC, Intel Xeon).", "HSE06 single point, 6 runs (80 atoms): 16 to 38 s each on 16 vCPUs (AMD EPYC)."]}